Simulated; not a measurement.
{"formula": "Y7CoCl12", "space_group": "R-3", "property": "Bader charges", "method": {"name": "r²SCAN+rVV10, with Bader's analysis of the density", "program": "our DFT code", "known_error": "In our tests on over 100 crystals, our DFT code's and VASP's mean charges of an element differed by 0.01 e in the median, and by about 0.3 e at most, in perchlorates, where our DFT code's match a calculation with all the electrons."}, "notes": ["Sites are numbered by element in the order of the structure's list, and are given only where an element's atoms differ by 0.05 e or more.", "A Bader charge is not an oxidation state: in a salt it's usually smaller, and in an alloy it also counts how the atoms share the space.", "Our own script averages the atoms' charges, and gives any maximum of the density on a bond between two like atoms of a non-metal or metalloid to those atoms."], "caution": "The crystal's structure or ground state is in some doubt; see the notes after the results.", "structure": {"cell": {"a": 13.854, "c": 9.792}, "sites": [["Y", "3a", 0, 0, 0], ["Y", "18f", 0.0417, 0.1681, 0.3529], ["Co", "3b", 0, 0, 0.5], ["Cl", "18f", 0.0185, 0.5845, 0.1577], ["Cl", "18f", 0.045, 0.1725, 0.8409]], "relaxed_in": "r²SCAN+rVV10", "starting_structure": "a guess, made by putting other elements into another crystal's structure, and relaxing or resizing it with learned potentials"}, "values": {"mean_charges_e": {"Y": 1.8, "Co": -3.03, "Cl": -0.8}, "charges_of_unlike_sites_e": {"Y1": 2.13, "Y2": 1.74}, "mean_basin_volumes_Å3": {"Y": 15.8, "Co": 31.0, "Cl": 32.8}}, "ground_state": {"method": "r²SCAN+rVV10", "program": "our DFT code", "energy_above_hull_meV_per_atom": 8, "magnetic_order": "none"}, "notes_on_the_results": {"notes": ["The remaining notes are on the crystal's structure and ground state.", "In r²SCAN+rVV10, a gap as narrow as this crystal's is often half the real one, or less."]}, "run_times": {"this_property": ["Our DFT code, r²SCAN+rVV10 single point with Bader charges (20 atoms, 100 k-points): 28 s on 16 vCPUs (Intel Xeon)."]}}